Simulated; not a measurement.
{"property": "nucleation of a metal on a surface: a small cluster, flat against heaped", "metal": "Sb", "atoms": 4, "substrate": "Pt(111)", "series": ["Sb clusters on Pt(111), by the number of atoms", "Clusters of 4 atoms on Pt(111), by the metal", "Clusters of 4 Sb atoms, by the substrate"], "slab": "The slab was cut from the bulk crystal, and its lowest 32 atoms are held. Its cell has 64 atoms.", "method": "Plane-wave PAW DFT, with a dipole correction, a 3×3 k-mesh and 0.15 eV of Gaussian smearing, from which the energies are extrapolated to none. r²SCAN+rVV10 (cutoff 570 eV) chose the structures. RPBE (420 eV) and PBEsol (420 eV) relaxed those again wherever they give a value, with no wider search. Each of these has its own lattice constant. In the DFT code each final energy had a search for lower electronic states with collinear spins, which doesn't try every magnetic order. There is no spin–orbit, zero-point or thermal term, and no vibrations were calculated. The free atom is in each method's lowest state, which needn't be the real atom's.", "search": "The learned potentials PET-MAD-S v1.6.0 and PET-OMat-S v1.0.0 (with D3) relaxed 200 random, grown and altered starts, and any that split or came within 4.3 Å of its periodic image was dropped. r²SCAN+rVV10 at 450 eV on a 2×2 k-mesh shifted off Γ began to relax 8 of their low structures, and went on with 5, of which 3 had the full settings. A potential also chose some of the relaxations' steps, but every structure here ends on DFT's own forces (at most 0.06 eV/Å, or 0.08 in the other relaxed methods).", "definitions": "A cluster is heaped if an atom sits on top of others, or stands over 1.2 Å above one and clearly further from the slab, so an upright one counts. Any other is called flat, and can be tilted, puckered or even three-dimensional. Either may be a saddle. One under which a bond of the slab has parted counts apart, as reacted. Reactions, alloying and defects weren't searched for. But for their difference, the energies are of the lower of flat and heaped, and a positive binding is a gain.", "known_errors": "This method missed our own marks against measurements. In r²SCAN+rVV10, dimers' binding on metals had a median error of 47% (0.09 eV; always guessing the measured median gives 34%), too strong in 6 of 14, with the right sign in 10 of 11 changes over 0.1 eV. Lone atoms' binding, nearly all on metals, had a median error of 26% (0.53 eV; always guessing the measured median gives 15%), too strong in 21 of 26, with the right sign in 48 of 62 changes over 0.1 eV. Whether the flat cluster of six is the lower gave the observed wetting in 50 of 59 pairs, and wrongly said 'wets' in 9 and 'does not wet' in 0, while guessing that metals alone are wetted gets 50. No nitride, silica or passivated face was among these. A search of twice the effort from another seed, on 25 random pairs of this sort, ended over 0.1 eV lower for 8 of 129 structures and as much higher for 1 (by at most 1.2 eV, or 11% of that one's binding against free atoms). It found 6 forms that the first hadn't, and missed 3. With a denser mesh (and a metal one layer thicker) or a wider sheet, the binding per atom of 12 clusters of four against free atoms moved by at most 0.09 eV (2%). Heaped less flat moved by at most 0.11 eV (10% of its mean size), but for one case whose new search missed the lowest heap, by 2.0 eV.", "doubts": ["Some of these results are doubtful; see the notes after them."], "energies_eV": {"heaped less flat, for the whole cluster (positive if flat is lower)": {"r²SCAN+rVV10": 3.0, "PBEsol": 2.81}, "binding per atom, against lone adatoms": {"r²SCAN+rVV10": -0.43, "PBEsol": -0.38}, "binding of the last atom, against a lone adatom": {"r²SCAN+rVV10": -0.73, "PBEsol": -0.64}, "binding per atom, against free atoms": {"r²SCAN+rVV10": 4.61, "PBEsol": 4.76}, "binding against two clusters, of 2 and 2 atoms": {"r²SCAN+rVV10": -0.68, "PBEsol": -0.64}}, "agreement_on_the_sign": {"heaped less flat, for the whole cluster (positive if flat is lower)": "all 2 methods agree", "binding per atom, against lone adatoms": "all 2 methods agree"}, "changes_of_form": ["In RPBE the flat cluster fell apart."], "structures_in_r²SCAN+rVV10": {"surface_cell_ang": [[11.1, 0.0], [5.55, 9.62]], "flat": {"shape": "planar", "raised_atoms": 0, "distances_between_neighbours_ang": [3.42, 3.62, 3.64], "each_atom's_nearest_in_the_slab_ang": ["Pt 2.53, Pt 2.62, Pt 2.65", "Pt 2.54, Pt 2.60, Pt 2.62", "Pt 2.54, Pt 2.55, Pt 2.66", "Pt 2.53, Pt 2.55, Pt 2.70"], "heights_over_the_clean_slab's_highest_atom_but_H_ang": [2.11, 2.1, 2.05, 2.06], "largest_move_of_a_slab_atom_but_H_ang": 0.22, "bader_charge_e": 2.74, "atoms'_Hirshfeld_moments_muB": [0.0, 0.0, 0.0, 0.0], "moment_of_the_cell_muB": 0.0, "work_function_eV": 4.5, "binding_within_the_cluster_lifted_off_and_frozen_eV": 2.51, "binding_of_that_frozen_cluster_to_the_slab_eV": 15.93, "distance_to_its_periodic_image_ang": 4.9, "atoms_from_its_middle_ang": ["Sb 1.87 -1.35 0.03", "Sb -1.04 0.80 0.02", "Sb -4.06 -1.24 -0.03", "Sb 3.23 1.79 -0.02"], "nearest_slab_atoms_ang": ["Pt 1.79 -2.75 -2.08", "Pt 4.67 2.27 -2.05", "Pt -3.76 -2.76 -2.04", "Pt -1.02 2.30 -2.02", "Pt -5.20 -0.17 -2.04", "Pt 1.71 2.25 -2.02", "Pt -2.43 -0.26 -1.90", "Pt 3.22 -0.17 -1.88", "Pt 0.41 -0.26 -1.89"]}, "heaped": {"shape": "three-dimensional", "raised_atoms": 1, "distances_between_neighbours_ang": [2.76, 2.77, 3.18], "each_atom's_nearest_in_the_slab_ang": ["Pt 2.58, Pt 2.63, Pt 2.70", "Pt 2.57, Pt 2.57, Pt 2.74", "Pt 2.54, Pt 2.55, Pt 2.73", "Pt 4.01"], "heights_over_the_clean_slab's_highest_atom_but_H_ang": [2.18, 2.09, 2.07, 4.19], "largest_move_of_a_slab_atom_but_H_ang": 0.23, "bader_charge_e": 1.81, "atoms'_Hirshfeld_moments_muB": [0.0, 0.0, 0.0, 0.0], "moment_of_the_cell_muB": 0.0, "work_function_eV": 4.75, "binding_within_the_cluster_lifted_off_and_frozen_eV": 5.16, "binding_of_that_frozen_cluster_to_the_slab_eV": 10.28, "distance_to_its_periodic_image_ang": 5.2, "atoms_from_its_middle_ang": ["Sb -0.49 0.71 -0.46", "Sb -0.25 -2.97 -0.54", "Sb 1.16 3.42 -0.56", "Sb -0.43 -1.17 1.56"], "nearest_slab_atoms_ang": ["Pt 2.61 3.86 -2.61", "Pt -0.34 3.89 -2.57", "Pt -1.73 -3.37 -2.60", "Pt 1.24 -3.40 -2.59", "Pt -1.74 1.46 -2.58", "Pt -0.24 -1.00 -2.44", "Pt 1.20 1.44 -2.43"]}}, "lone_adatom": {"binding_against_the_free_atom_eV": {"r²SCAN+rVV10": 5.04, "RPBE": 4.19, "PBEsol": 5.14}, "in_r²SCAN+rVV10": {"each_atom's_nearest_in_the_slab_ang": ["Pt 2.56, Pt 2.56, Pt 2.56"], "heights_over_the_clean_slab's_highest_atom_but_H_ang": [2.02], "largest_move_of_a_slab_atom_but_H_ang": 0.14, "bader_charge_e": 0.8, "atoms'_Hirshfeld_moments_muB": [0.0], "moment_of_the_cell_muB": 0.0, "work_function_eV": 5.31}}, "free_atom's_unpaired_electrons": {"r²SCAN+rVV10": 3.0, "RPBE": 3.0, "PBEsol": 3.0}, "clean_slab_in_r²SCAN+rVV10": {"work_function_eV": 5.83}, "other_runs": "Those of the lone adatom, the clean slab and the other references are in this pair's record of two atoms, and each smaller cluster's in its own.", "notes_on_the_results": {"doubts": ["With 3 and 4 Sb a learned potential gave a lower structure that came too near its periodic image, such as an endless chain, so a larger cell may hold a lower and longer shape.", "The program questioned the state or energy of the lone adatom in r²SCAN+rVV10 (unconfirmed_nonmagnetic_state), the flat cluster of 3 in r²SCAN+rVV10 (unconfirmed_nonmagnetic_state), the heaped cluster of 3 in r²SCAN+rVV10 (unconfirmed_nonmagnetic_state), the flat cluster in r²SCAN+rVV10 (unconfirmed_nonmagnetic_state), the heaped cluster in r²SCAN+rVV10 (unconfirmed_nonmagnetic_state) and the clean slab in r²SCAN+rVV10 (unconfirmed_nonmagnetic_state)."]}, "run_times": ["search for a cluster's structures on the learned potential PET-MAD-S v1.6.0 (68 atoms): 415 s on 8 vCPUs (Intel Xeon).", "search for a cluster's structures on the learned potential PET-OMat-S v1.0.0 (68 atoms): 179 s on 8 vCPUs (Intel Xeon).", "r²SCAN+rVV10 points of a first look at a cluster (first steps chosen on PET-MAD-S v1.6.0, corrected to them), in the DFT code, 3 runs (68 atoms): 18 to 22 s each on one H100.", "r²SCAN+rVV10 points of a first look at a cluster (first steps chosen on PET-OMat-S v1.0.0, corrected to them), in the DFT code, 5 runs (68 atoms): 15 to 23 s each on one H100.", "r²SCAN+rVV10 points that relax a cluster (first steps chosen on PET-OMat-S v1.0.0, corrected to them), in the DFT code, 3 runs (68 atoms): 13 to 25 s each on one H100.", "r²SCAN+rVV10 points that relax a cluster, with the search for lower states (first steps chosen on PET-OMat-S v1.0.0, corrected to them), in the DFT code, 2 runs (68 atoms): 82 to 84 s each on one H100.", "r²SCAN+rVV10 points that relax a cluster, with the search for lower states (first steps chosen on PET-MAD-S v1.6.0, corrected to them), in the DFT code (68 atoms): 89 s on one H100.", "RPBE points that relax a cluster, with the search for lower states (first steps chosen on PET-OMat-S v1.0.0, corrected to them), in the DFT code (68 atoms): 28 s on one H100.", "PBEsol points that relax a cluster, with the search for lower states (first steps chosen on PET-OMat-S v1.0.0, corrected to them), in the DFT code (68 atoms): 25 s on one H100.", "r²SCAN+rVV10 single points of a cluster lifted off its slab, with the search for lower states, in the DFT code, 2 runs (4 atoms): 12 to 13 s each on one H100.", "RPBE points that relax a cluster, with the search for lower states (first steps chosen on PET-MAD-S v1.6.0, corrected to them), in the DFT code (68 atoms): 30 s on one H100.", "PBEsol points that relax a cluster, with the search for lower states (first steps chosen on PET-MAD-S v1.6.0, corrected to them), in the DFT code (68 atoms): 29 s on one H100."]}